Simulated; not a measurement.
{"series": "Pairs of B on a site of C with a defect between the sites in diamond, at the charge -1", "what_changes": "the partner", "about": "These values are gathered from the members' own records, and the series may have further members that aren't given here. A pair of members is compared in the methods that have both. The methods disagree on it if two put it in opposite orders, each by more than any stated margin, and it's otherwise too close to tell if one is within that margin. Signs are counted likewise. A percentage is null where the mean size is within the margin. Agreement between methods doesn't show that they're right.", "quantities": [{"quantity": "the relaxation volume with the Fermi level tied to the valence band's edge, in Å³", "methods_and_checks": ["Plane-wave PAW DFT, from supercells' stresses, with each method on its own lattice. Against measurements, and as a share of their mean size, HSE06 missed the volumes of 12 dopants in Si, Ge, GaAs and diamond by 20% on average, the pressure shifts of 16 levels in Si, Ge, GaAs and InP by 19%, and the traceless dipoles of 6 defects in Si and diamond by 26%, with every clear sign right. Most of those levels' shifts are largely the band's own. No other host was checked, and so no oxide or nitride."], "members": [{"member": "an interstitial C", "HSE06": 12.4, "DD-r²SCAN": 12.5, "r²SCAN": 12.7}, {"member": "an interstitial H", "note": "In the search this pair lay above its separated parts at every Fermi level, so it isn't bound, and would last only while they can't move.", "HSE06": 6.6, "DD-r²SCAN": 6.7, "r²SCAN": 6.7}], "agreement": {"margin": 0.7, "all methods": {"on_each_member's_sign": {"agree": 2, "disagree": 0}, "on_each_pair's_order": {"agree": 1, "disagree": 0}}, "DD-r²SCAN against HSE06": {"on_each_member's_sign": {"agree": 2, "disagree": 0}, "on_each_pair's_order": {"agree": 1, "disagree": 0}, "mean_difference": 0.1, "mean_absolute_difference_as_percent_of_the_mean_size": 1.1, "mean_absolute_difference_in_changes_between_members_as_percent_of_their_mean_size": 0.0}, "r²SCAN against HSE06": {"on_each_member's_sign": {"agree": 2, "disagree": 0}, "on_each_pair's_order": {"agree": 1, "disagree": 0}, "mean_difference": 0.2, "mean_absolute_difference_as_percent_of_the_mean_size": 2.1, "mean_absolute_difference_in_changes_between_members_as_percent_of_their_mean_size": 3.4}}}]}